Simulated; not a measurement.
{"formula": "Li2LaAtO6", "space_group": "R-3", "property": "effective masses", "method": {"name": "r²SCAN without spin–orbit coupling or phonons, as the bare bands' conductivity masses, averaged over each edge's carriers at 300 K", "program": "The DFT code and BoltzTraP2 26.3.1", "known_error": "In our tests against HSE06 with spin–orbit coupling, r²SCAN's mean masses were 8% off for the electrons of 12 semiconductors and 13% off for the holes of nine, which were mostly too light."}, "notes": ["A carrier's mass is the harmonic mean over directions.", "The distance to the next band is the least at one k-point, among the states within 0.1 eV of the edge.", "Spin–orbit coupling on its heavy atoms can change the masses markedly.", "Coordinates of k are in the reciprocal axes of the conventional cell.", "The remaining notes are on the crystal's structure and ground state.", "Nearly all the compounds of At from which the hull is built are copies of like elements' compounds, so a missing competing phase is likelier than usual.", "Spin–orbit coupling, left out unless a result names it, is strong in At. In our r²SCAN tests it raised four astatides' formation energies by 0.2 eV per At atom, lowered KAtF₄'s by as much, and narrowed the astatides' gaps by up to 0.9 eV.", "The gap in r²SCAN is typically 20 to 30% too narrow, by our tests."], "structure": {"cell": {"a": 5.296, "c": 16.483}, "sites": [["Li", "6c", 0, 0, 0.1959], ["La", "3a", 0, 0, 0], ["At", "3b", 0, 0, 0.5], ["O", "18f", 0.0072, 0.3137, 0.5682]], "relaxed_in": "r²SCAN", "starting_structure": "a guess, made by putting other elements into another crystal's structure, with its cell estimated from like compounds, by learned potentials and a fit to DFT's volumes"}, "values": {"electron_mass_mₑ": 1.3, "electron_masses_by_direction_mₑ": {"in the ab plane": 1.7, "along c": 0.92}, "electron_density_of_states_mass_mₑ": 3.0, "effective_density_of_conduction_states_at_300_K_per_cm3": 1.3e+20, "conduction_bottom_at": "zone-boundary point k = (0, 0.5, 1)", "distance_to_the_next_conduction_band_eV": 3.68, "hole_mass_mₑ": 2.9, "hole_masses_by_direction_mₑ": {"in the ab plane": 4.5, "along c": 1.7}, "hole_density_of_states_mass_mₑ": 11, "effective_density_of_valence_states_at_300_K_per_cm3": 9e+20, "valence_top_at": "zone-boundary point k = (0.5, 0, 0.5)", "distance_to_the_next_valence_band_eV": 0.0}, "ground_state": {"method": "r²SCAN", "program": "dft", "energy_above_hull_meV_per_atom": 41, "magnetic_order": "none"}, "run_times": {"this_property": ["r²SCAN single point with band energies, 2 runs (10 atoms, 81 k-points): 7 s (bands at 1 k-point) and 15 s (bands at 74 k-points) on 4 vCPUs (Intel Xeon).", "r²SCAN single point with band energies, 4 runs (10 atoms, 81 k-points): from 7 s (bands at 271 k-points) to 15 s (bands at 320 k-points) on 16 vCPUs (Intel Xeon), summing to 47 s.", "BoltzTraP2, band interpolation and Boltzmann transport (10 atoms, 5 bands, 599 irreducible k-points): 10 s on 4 vCPUs (AMD EPYC).", "Together these used 15 vCPU-minutes."]}}